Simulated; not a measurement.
{"material": "P-4m2 AlInP₂(112) [zincblende (110)] on Pbcn CaNb₂O₆(100)", "family": "junctions of semiconductors and insulators", "design": {"substrate": "CaNb2O6", "film": "AlInP2", "fit": 1}, "method": "One abrupt interface between two stoichiometric slabs in vacuum, at 0 K, with the film strained to the substrate. Indices are on the axes of each space group's standard setting. Each crystal was relaxed beforehand in r²SCAN+rVV10 in VASP. The learned potential PET-MAD ranked its faces and endings, and with D3 chose the arrangement, and but for magnetic metals and some other magnets set the film's thinning and inner displacements and each slab's far face, which DFT holds as they are. r²SCAN+rVV10 in our DFT code (PAW, 480 eV, dipole correction) relaxed up to 6 Å on each side of the interface, and the same atoms of each slab alone, for up to three pairs of endings. The values are those of the pair with the highest work of separation less the cost of its two cuts, which is the potential's less what the bare slabs gain in DFT. Band edges are those of the unstrained bulk crystals in HSE06, plus any spin–orbit shift from r²SCAN in VASP, lined up by the atoms' potentials in each slab's middle, and followed to the interface along any field there.", "check_against_measurements": {"summary": "The valence offsets were compared with published measurements on 103 pairs, whatever face was measured, and the conduction offsets on 40, many of them derived from measured gaps. They were 0.91 and 0.93 eV off (root mean square). Half of the valence offsets were within 0.38 eV, but 19 missed by over 1 eV, and the worst by 3.9 eV. Sorted afterwards, those with a face that is said to be made neutral by a partly filled plane, or with a warning of a field, did no better than predicting no change, and those with a gap of over 6 eV were about 1.2 eV off. The work and the dipole are unchecked. About a fifth of the library was added after this comparison: most of its magnets, ordered alloys and semimetals, every crystal of over 24 atoms, and those with Pr, Nd or a noble gas.", "properties": {"valence offset": {"bar": "missed, with a mean error in a change of 0.92 eV, against a bar of 0.35 and 1.76 for predicting no change", "least_change_taken_as_resolved": "0.95 eV"}, "conduction offset": {"bar": "missed, with a mean error in a change of 0.70 eV, against a bar of 0.35 and 1.42 for predicting no change", "least_change_taken_as_resolved": "0.95 eV"}}}, "warnings": ["Only those faces of CaNb₂O₆ that have small cells were tried, so it may have one of lower energy.", "AlInP₂ is a small ordered cell, which stands for a crystal whose mixed atoms are usually disordered. Its gap and band edges may differ from a random one's by a few tenths of an eV.", "Nothing tests how far the two crystals would react in time, or whether this interface could be grown. Other faces, endings or oxygen contents can give very different values."], "caution": "Some of these results are doubtful; see the notes after them.", "substrate": {"formula": "CaNb2O6", "space_group": "Pbcn", "lattice_lengths_A": [14.981, 5.737, 5.206], "face": "(100)", "cells_in_the_ending": 1, "outer_planes_before_relaxing": "Ca, O₄ at 1.4 Å, Nb₂ at 2.5 Å (the cut goes through a plane of Ca₂, and leaves it partly filled, with Ca)", "on_the_relaxed_bare_face": "each element's outermost atom lies at a depth of 0.0 Å for Ca, 0.8 Å for O and 2.0 Å for Nb", "hse06_gap_eV": 5.28, "r2scan_rvv10_gap_without_spin_orbit_coupling_eV": 4.18, "spin_orbit_coupling_included": true, "bare_ionisation_energy_eV": 4.62, "bare_electron_affinity_eV": -0.66}, "film": {"formula": "AlInP2", "space_group": "P-4m2", "lattice_lengths_A": [4.0, 4.0, 5.688], "face": "(112)", "cells_in_the_ending": 1, "outer_planes_before_relaxing": "AlInP₂, AlInP₂ at 2.1 Å", "on_the_relaxed_bare_face": "each element's outermost atom lies at a depth of 0.0 Å for P, 0.7 Å for In and 0.8 Å for Al", "note": "The lattice lengths are the unstrained crystal's, and the bare levels the strained film's.", "hse06_gap_eV": 2.19, "r2scan_rvv10_gap_without_spin_orbit_coupling_eV": 1.84, "spin_orbit_coupling_included": true, "bare_ionisation_energy_eV": 5.81, "bare_electron_affinity_eV": 3.62}, "fit": "2 cells of AlInP₂(112) on 3 of CaNb₂O₆(100), with [1-10] along [010], in 89.6 Å² and 234 atoms; the film is strained by +1.4% and −2.6% in the plane and +0.1% along its normal", "values": {"valence_offset_eV": 2.08, "conduction_offset_eV": -1.01, "work_of_separation_J_per_m2": 0.74, "shortest_distance_across_A": 1.81, "interface_dipole_eV": 3.27, "alignment": "straddling (type I), with the lower conduction edge in AlInP₂ and the higher valence edge in AlInP₂"}, "standard_errors": {}, "definitions": {"valence_offset_eV": "The film's valence edge less the substrate's.", "conduction_offset_eV": "The film's conduction edge less the substrate's.", "work_of_separation_J_per_m2": "The energy to part the interface into two relaxed slabs, with the film still strained.", "shortest_distance_across_A": "The shortest distance between an atom of the substrate and one of the film.", "interface_dipole_eV": "How far joining raises the film's levels against the substrate's, from where a common vacuum level puts them."}, "search": ["the learned potential PET-MAD, with D3's dispersion, relaxed 32 placings, and has a work of separation of 0.76 J/m² for this one", "CaNb₂O₆ ends, before relaxing and in one cell of its face, in Ca, O₄ at 1.4 Å, Nb₂ at 2.5 Å (the cut goes through a plane of Ca₂, and leaves it partly filled, with Ca)", "AlInP₂ ends, before relaxing and in one cell of its face, in AlInP₂, AlInP₂ at 2.1 Å", "AlInP₂'s indices are on its ordered cell's axes, and its (112) is the (110) face of its parent zincblende"], "other_endings": [], "bonding": "shortest distance across 1.81 Å (Al–O, the film's atom first); contacts within 1.17 times their covalent radii and 0.7 Å of both atoms' shortest: Al–O 1.1 per nm² at 1.81 Å, In–O 1.1 per nm² at 2.24 Å, P–Ca 4.5 per nm² at 2.75–3.12 Å", "structure": {"cell_A": [[0.0, 5.737, 0.0], [-15.619, 0.0, 0.0], [0.0, 0.0, 53.76]], "symbols": "Ca O O O O Nb Nb O O O O Nb Nb O O O O Ca Ca O O O O Nb Nb O O O O Nb Nb O O O O Ca Ca O O O O Nb Nb O O O O Nb Nb O O O O Ca Ca O O O O Nb Nb O O O O Nb Nb O O O O Ca Ca O O O O Nb Nb O O O O Nb Nb O O O O Ca Ca O O O O Nb Nb O O O O Nb Nb O O O O Ca Ca O O O O Nb Nb O O O O Nb Nb O O O O Ca Ca O O O O Nb Nb O O O O Nb Nb O O O O Ca Ca O O O O Nb Nb O O O O Nb Nb O O O O Ca P In Al P P In Al P P In Al P P In Al P P In Al P P In Al P P In Al P P In Al P P In Al P P In Al P P In Al P P In Al P P In Al P P In Al P P In Al P P In Al P P In Al P P In Al P", "substrate_atoms": 162, "positions_from_the_learned_potential_A": [[-6.43, 4.19, 6.99], [-7.25, 2.34, 7.77], [-9.83, 3.45, 7.91], [-5.35, 0.3, 7.98], [-7.86, 5.35, 8.08], [-6.76, 1.12, 8.97], [-9.36, 4.71, 9.08], [-8.48, 0.84, 10.16], [-5.86, 4.96, 10.21], [-5.86, 2.09, 10.39], [-8.46, 3.67, 10.43], [-9.38, 1.8, 11.58], [-6.77, 3.94, 11.58], [-7.87, 2.48, 12.57], [-5.27, 3.26, 12.57], [-9.92, 0.54, 12.72], [-7.32, 5.2, 12.72], [-6.51, 1.29, 14.05], [-9.11, 4.45, 14.05], [-5.7, 5.2, 15.38], [-8.3, 0.54, 15.38], [-7.75, 3.26, 15.53], [-10.35, 2.48, 15.53], [-6.25, 3.94, 16.52], [-8.85, 1.79, 16.52], [-9.77, 3.66, 17.69], [-7.16, 2.08, 17.69], [-7.16, 4.95, 17.9], [-9.77, 0.79, 17.9], [-8.85, 4.66, 19.07], [-6.25, 1.07, 19.07], [-10.35, 5.35, 20.06], [-7.75, 0.39, 20.06], [-8.3, 3.41, 20.21], [-5.7, 2.33, 20.21], [-9.11, 1.58, 21.54], [-6.51, 4.16, 21.54], [-7.32, 2.33, 22.87], [-9.92, 3.41, 22.87], [-5.27, 0.39, 23.02], [-7.87, 5.35, 23.02], [-6.76, 1.06, 24.0], [-9.37, 4.65, 24.01], [-8.52, 0.77, 25.28], [-5.87, 4.92, 25.1], [-5.88, 1.99, 25.43], [-8.5, 3.61, 25.38], [-9.38, 1.81, 26.65], [-6.71, 3.88, 26.49], [-7.9, 2.55, 27.54], [-5.15, 3.32, 27.39], [-10.0, 0.78, 28.12], [-7.2, 5.2, 27.59], [-9.0, 4.55, 28.56], [-1.23, 4.19, 6.99], [-2.04, 2.34, 7.77], [-4.62, 3.45, 7.91], [-0.14, 0.3, 7.98], [-2.66, 5.35, 8.08], [-1.56, 1.12, 8.97], [-4.16, 4.71, 9.08], [-3.27, 0.84, 10.16], [-0.65, 4.96, 10.21], [-0.65, 2.09, 10.39], [-3.25, 3.67, 10.43], [-4.17, 1.8, 11.58], [-1.56, 3.94, 11.58], [-2.66, 2.48, 12.57], [-0.06, 3.26, 12.57], [-4.72, 0.54, 12.72], [-2.11, 5.2, 12.72], [-1.3, 1.29, 14.05], [-3.9, 4.45, 14.05], [-0.49, 5.2, 15.38], [-3.09, 0.54, 15.38], [-2.54, 3.26, 15.53], [-5.15, 2.48, 15.53], [-1.04, 3.94, 16.52], [-3.64, 1.79, 16.52], [-4.56, 3.66, 17.69], [-1.96, 2.08, 17.69], [-1.96, 4.95, 17.9], [-4.56, 0.79, 17.9], [-3.64, 4.66, 19.07], [-1.04, 1.07, 19.07], [-5.15, 5.35, 20.06], [-2.54, 0.39, 20.06], [-3.09, 3.41, 20.21], [-0.49, 2.33, 20.21], [-3.9, 1.58, 21.54], [-1.3, 4.16, 21.54], [-2.11, 2.33, 22.87], [-4.72, 3.41, 22.87], [-0.06, 0.39, 23.02], [-2.66, 5.35, 23.02], [-1.55, 1.06, 24.01], [-4.15, 4.65, 24.01], [-3.25, 0.76, 25.19], [-0.63, 4.89, 25.12], [-0.63, 1.93, 25.49], [-3.21, 3.62, 25.33], [-4.14, 1.73, 26.6], [-1.52, 3.82, 26.48], [-2.66, 2.52, 27.54], [-15.48, 3.3, 27.37], [-4.55, 0.53, 27.82], [-1.88, 5.12, 27.63], [-3.7, 4.39, 28.66], [-11.64, 4.19, 6.99], [-12.45, 2.34, 7.77], [-15.04, 3.45, 7.91], [-10.56, 0.3, 7.98], [-13.07, 5.35, 8.08], [-11.97, 1.12, 8.97], [-14.57, 4.71, 9.08], [-13.68, 0.84, 10.16], [-11.07, 4.96, 10.21], [-11.07, 2.09, 10.39], [-13.66, 3.67, 10.43], [-14.58, 1.8, 11.58], [-11.97, 3.94, 11.58], [-13.08, 2.48, 12.57], [-10.47, 3.26, 12.57], [-15.13, 0.54, 12.72], [-12.53, 5.2, 12.72], [-11.71, 1.29, 14.05], [-14.32, 4.45, 14.05], [-10.9, 5.2, 15.38], [-13.51, 0.54, 15.38], [-12.96, 3.26, 15.53], [-15.56, 2.48, 15.53], [-11.45, 3.94, 16.52], [-14.06, 1.79, 16.52], [-14.97, 3.66, 17.69], [-12.37, 2.08, 17.69], [-12.37, 4.95, 17.9], [-14.97, 0.79, 17.9], [-14.06, 4.66, 19.07], [-11.45, 1.07, 19.07], [-15.56, 5.35, 20.06], [-12.96, 0.39, 20.06], [-13.51, 3.41, 20.21], [-10.9, 2.33, 20.21], [-14.32, 1.58, 21.54], [-11.71, 4.16, 21.54], [-12.53, 2.33, 22.87], [-15.13, 3.41, 22.87], [-10.47, 0.39, 23.02], [-13.08, 5.35, 23.02], [-11.98, 1.06, 24.0], [-14.58, 4.64, 24.01], [-13.71, 0.72, 25.27], [-11.07, 4.95, 25.14], [-11.06, 2.03, 25.42], [-13.67, 3.54, 25.33], [-14.52, 1.7, 26.73], [-12.0, 3.91, 26.45], [-13.0, 2.39, 27.44], [-10.44, 3.37, 27.43], [-14.97, 0.85, 28.47], [-12.62, 5.14, 27.58], [-14.32, 4.44, 28.79], [-0.94, 2.74, 46.77], [-3.02, 1.61, 46.05], [-14.66, 1.67, 46.02], [-12.84, 2.95, 46.59], [-14.61, 5.58, 44.56], [-1.03, 4.09, 44.59], [-12.76, 4.12, 44.53], [-10.88, 5.54, 44.34], [-12.67, 2.7, 42.58], [-14.72, 1.24, 42.44], [-2.99, 1.26, 42.43], [-1.13, 2.73, 42.4], [-2.91, 5.55, 40.55], [-12.77, 4.09, 40.46], [-1.04, 4.11, 40.46], [-14.8, 5.56, 40.37], [-0.97, 2.68, 38.55], [-3.01, 1.22, 38.46], [-14.72, 1.24, 38.45], [-12.86, 2.7, 38.36], [-14.65, 5.55, 36.54], [-1.07, 4.09, 36.45], [-12.78, 4.11, 36.44], [-10.92, 5.56, 36.35], [-12.7, 2.71, 34.53], [-14.69, 1.17, 34.34], [-2.99, 1.25, 34.48], [-1.11, 2.67, 34.35], [-2.89, 5.5, 32.61], [-12.77, 4.08, 32.39], [-0.97, 4.1, 32.45], [-14.82, 5.6, 32.11], [-1.05, 3.03, 30.39], [-10.8, 1.44, 30.09], [-14.92, 1.48, 30.17], [-12.91, 2.63, 30.39], [-8.75, 2.74, 46.77], [-10.83, 1.61, 46.05], [-6.85, 1.67, 46.02], [-5.03, 2.95, 46.59], [-6.8, 5.58, 44.56], [-8.84, 4.09, 44.59], [-4.95, 4.12, 44.53], [-3.07, 5.54, 44.34], [-4.86, 2.7, 42.58], [-6.91, 1.24, 42.44], [-10.8, 1.26, 42.43], [-8.94, 2.73, 42.4], [-10.72, 5.55, 40.55], [-4.96, 4.09, 40.46], [-8.85, 4.11, 40.46], [-6.99, 5.56, 40.37], [-8.78, 2.68, 38.55], [-10.82, 1.22, 38.46], [-6.91, 1.24, 38.45], [-5.05, 2.7, 38.36], [-6.84, 5.55, 36.54], [-8.88, 4.09, 36.45], [-4.97, 4.11, 36.44], [-3.11, 5.56, 36.35], [-4.87, 2.67, 34.59], [-6.94, 1.24, 34.49], [-10.87, 1.22, 34.37], [-9.0, 2.67, 34.41], [-10.78, 5.63, 32.34], [-4.96, 4.08, 32.51], [-9.01, 4.12, 32.56], [-7.04, 5.46, 32.44], [-8.79, 2.8, 30.68], [-2.9, 1.54, 30.89], [-6.95, 1.54, 31.02], [-5.06, 2.62, 30.45]], "relaxed_positions_A": [[-6.43, 4.19, 6.99], [-7.25, 2.34, 7.77], [-9.83, 3.45, 7.91], [-5.35, 0.3, 7.98], [-7.86, 5.35, 8.08], [-6.76, 1.12, 8.97], [-9.36, 4.71, 9.08], [-8.48, 0.84, 10.16], [-5.86, 4.96, 10.21], [-5.86, 2.09, 10.39], [-8.46, 3.67, 10.43], [-9.38, 1.8, 11.58], [-6.77, 3.94, 11.58], [-7.87, 2.48, 12.57], [-5.27, 3.26, 12.57], [-9.92, 0.54, 12.72], [-7.32, 5.2, 12.72], [-6.51, 1.29, 14.05], [-9.11, 4.45, 14.05], [-5.7, 5.2, 15.38], [-8.3, 0.54, 15.38], [-7.75, 3.26, 15.53], [-10.35, 2.48, 15.53], [-6.25, 3.94, 16.52], [-8.85, 1.79, 16.52], [-9.77, 3.66, 17.69], [-7.16, 2.08, 17.69], [-7.16, 4.95, 17.9], [-9.77, 0.79, 17.9], [-8.85, 4.66, 19.07], [-6.25, 1.07, 19.07], [-10.35, 5.35, 20.06], [-7.75, 0.39, 20.06], [-8.3, 3.41, 20.21], [-5.7, 2.33, 20.21], [-9.11, 1.58, 21.54], [-6.51, 4.16, 21.54], [-7.32, 2.33, 22.87], [-9.92, 3.41, 22.87], [-5.27, 0.39, 23.02], [-7.87, 5.35, 23.02], [-6.77, 1.06, 24.0], [-9.37, 4.65, 24.01], [-8.51, 0.78, 25.27], [-5.86, 4.91, 25.11], [-5.87, 1.99, 25.42], [-8.48, 3.62, 25.37], [-9.38, 1.8, 26.65], [-6.72, 3.88, 26.5], [-7.91, 2.54, 27.54], [-5.15, 3.32, 27.4], [-10.0, 0.76, 28.12], [-7.22, 5.21, 27.58], [-9.0, 4.53, 28.58], [-1.23, 4.19, 6.99], [-2.04, 2.34, 7.77], [-4.62, 3.45, 7.91], [-0.14, 0.3, 7.98], [-2.66, 5.35, 8.08], [-1.56, 1.12, 8.97], [-4.16, 4.71, 9.08], [-3.27, 0.84, 10.16], [-0.65, 4.96, 10.21], [-0.65, 2.09, 10.39], [-3.25, 3.67, 10.43], [-4.17, 1.8, 11.58], [-1.56, 3.94, 11.58], [-2.66, 2.48, 12.57], [-0.06, 3.26, 12.57], [-4.72, 0.54, 12.72], [-2.11, 5.2, 12.72], [-1.3, 1.29, 14.05], [-3.9, 4.45, 14.05], [-0.49, 5.2, 15.38], [-3.09, 0.54, 15.38], [-2.54, 3.26, 15.53], [-5.15, 2.48, 15.53], [-1.04, 3.94, 16.52], [-3.64, 1.79, 16.52], [-4.56, 3.66, 17.69], [-1.96, 2.08, 17.69], [-1.96, 4.95, 17.9], [-4.56, 0.79, 17.9], [-3.64, 4.66, 19.07], [-1.04, 1.07, 19.07], [-5.15, 5.35, 20.06], [-2.54, 0.39, 20.06], [-3.09, 3.41, 20.21], [-0.49, 2.33, 20.21], [-3.9, 1.58, 21.54], [-1.3, 4.16, 21.54], [-2.11, 2.33, 22.87], [-4.72, 3.41, 22.87], [-0.06, 0.39, 23.02], [-2.66, 5.35, 23.02], [-1.56, 1.06, 24.01], [-4.15, 4.65, 24.01], [-3.25, 0.76, 25.19], [-0.63, 4.88, 25.12], [-0.62, 1.92, 25.48], [-3.2, 3.63, 25.33], [-4.15, 1.72, 26.61], [-1.51, 3.8, 26.47], [-2.65, 2.51, 27.54], [-15.45, 3.3, 27.36], [-4.57, 0.5, 27.82], [-1.87, 5.11, 27.61], [-3.68, 4.38, 28.66], [-11.64, 4.19, 6.99], [-12.45, 2.34, 7.77], [-15.04, 3.45, 7.91], [-10.56, 0.3, 7.98], [-13.07, 5.35, 8.08], [-11.97, 1.12, 8.97], [-14.57, 4.71, 9.08], [-13.68, 0.84, 10.16], [-11.07, 4.96, 10.21], [-11.07, 2.09, 10.39], [-13.66, 3.67, 10.43], [-14.58, 1.8, 11.58], [-11.97, 3.94, 11.58], [-13.08, 2.48, 12.57], [-10.47, 3.26, 12.57], [-15.13, 0.54, 12.72], [-12.53, 5.2, 12.72], [-11.71, 1.29, 14.05], [-14.32, 4.45, 14.05], [-10.9, 5.2, 15.38], [-13.51, 0.54, 15.38], [-12.96, 3.26, 15.53], [-15.56, 2.48, 15.53], [-11.45, 3.94, 16.52], [-14.06, 1.79, 16.52], [-14.97, 3.66, 17.69], [-12.37, 2.08, 17.69], [-12.37, 4.95, 17.9], [-14.97, 0.79, 17.9], [-14.06, 4.66, 19.07], [-11.45, 1.07, 19.07], [-15.56, 5.35, 20.06], [-12.96, 0.39, 20.06], [-13.51, 3.41, 20.21], [-10.9, 2.33, 20.21], [-14.32, 1.58, 21.54], [-11.71, 4.16, 21.54], [-12.53, 2.33, 22.87], [-15.13, 3.41, 22.87], [-10.47, 0.39, 23.02], [-13.08, 5.35, 23.02], [-11.98, 1.06, 24.01], [-14.58, 4.64, 24.01], [-13.7, 0.73, 25.27], [-11.05, 4.95, 25.16], [-11.05, 2.03, 25.41], [-13.64, 3.55, 25.32], [-14.51, 1.68, 26.75], [-12.01, 3.91, 26.46], [-12.97, 2.36, 27.44], [-10.44, 3.37, 27.44], [-14.97, 0.85, 28.5], [-12.66, 5.13, 27.59], [-14.35, 4.45, 28.83], [-0.93, 2.74, 46.8], [-3.01, 1.61, 46.07], [-14.66, 1.67, 46.05], [-12.83, 2.95, 46.62], [-14.61, 5.57, 44.59], [-1.02, 4.09, 44.62], [-12.75, 4.12, 44.56], [-10.87, 5.54, 44.37], [-12.67, 2.7, 42.61], [-14.72, 1.24, 42.47], [-2.98, 1.26, 42.46], [-1.12, 2.73, 42.43], [-2.9, 5.55, 40.58], [-12.76, 4.09, 40.49], [-1.04, 4.1, 40.49], [-14.8, 5.56, 40.4], [-0.96, 2.68, 38.58], [-3.01, 1.22, 38.49], [-14.71, 1.23, 38.48], [-12.85, 2.69, 38.39], [-14.64, 5.55, 36.57], [-1.07, 4.09, 36.48], [-12.77, 4.1, 36.47], [-10.91, 5.56, 36.38], [-12.7, 2.71, 34.56], [-14.69, 1.17, 34.37], [-2.98, 1.25, 34.5], [-1.11, 2.68, 34.38], [-2.89, 5.5, 32.62], [-12.77, 4.07, 32.41], [-0.97, 4.1, 32.46], [-14.81, 5.61, 32.13], [-1.05, 3.05, 30.38], [-10.79, 1.41, 30.11], [-14.91, 1.49, 30.2], [-12.9, 2.64, 30.38], [-8.74, 2.74, 46.8], [-10.82, 1.61, 46.07], [-6.85, 1.67, 46.05], [-5.02, 2.95, 46.62], [-6.8, 5.57, 44.59], [-8.83, 4.09, 44.62], [-4.94, 4.12, 44.56], [-3.06, 5.54, 44.37], [-4.86, 2.7, 42.61], [-6.91, 1.24, 42.47], [-10.79, 1.26, 42.46], [-8.93, 2.73, 42.43], [-10.71, 5.55, 40.58], [-4.95, 4.09, 40.49], [-8.85, 4.1, 40.49], [-6.99, 5.56, 40.4], [-8.77, 2.68, 38.58], [-10.82, 1.22, 38.49], [-6.9, 1.23, 38.48], [-5.04, 2.69, 38.39], [-6.83, 5.55, 36.57], [-8.88, 4.09, 36.48], [-4.96, 4.1, 36.47], [-3.1, 5.56, 36.38], [-4.87, 2.67, 34.6], [-6.93, 1.24, 34.51], [-10.87, 1.21, 34.39], [-9.0, 2.66, 34.44], [-10.78, 5.63, 32.36], [-4.96, 4.06, 32.51], [-9.01, 4.1, 32.57], [-7.04, 5.45, 32.46], [-8.78, 2.78, 30.69], [-2.9, 1.56, 30.9], [-6.95, 1.52, 31.03], [-5.07, 2.63, 30.43]], "largest_force_eV_per_A": 0.078}, "notes_on_the_results": {"warnings": ["CaNb₂O₆'s bare levels, and so the dipole, are those of its partly filled plane, and may be far from a real surface's. So may the line-up, where the crystals hardly bond."]}, "run_times": ["structure search with the learned potential PET-MAD and D3 (234 atoms): 407 s on 16 vCPUs (Intel Xeon).", "r²SCAN+rVV10 potentials and edges of a bulk crystal in our DFT code, 2 runs (4 to 36 atoms): 5 to 12 s each on 16 vCPUs (AMD EPYC).", "HSE06 band edges of a bulk crystal in our DFT code (36 atoms): 21 s on 60 vCPUs (AMD EPYC).", "HSE06 band edges of a bulk crystal in our DFT code (4 atoms): 7 s on 16 vCPUs (AMD EPYC).", "r²SCAN+rVV10 relaxation of a slab in our DFT code, 3 runs (72 to 234 atoms): 85 to 944 s each on 16 vCPUs (AMD EPYC).", "r²SCAN+rVV10 single point of a slab in our DFT code, 3 runs (72 to 234 atoms): 40 to 301 s each on 16 vCPUs (AMD EPYC, Intel Xeon)."]}